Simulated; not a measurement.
{"title": "Ta dissolved in Ti₂AlN", "series": ["Guests in Ti₂AlN, on the Al site", "Guests in Ti₂AlN, on the Ti site", "Ta in conducting nitrides, on a metal's site"], "method": "Plane-wave PAW DFT in our DFT code, in a neutral periodic cell of the ideal crystal, of fixed size, at 0 K, with no zero-point energy or spin–orbit coupling. The learned potential PET-OMat-S 1.0 proposed starting structures, and gives none of the values. r²SCAN relaxed them with quicker settings: a 2×2×2 k-mesh, a smearing of 0.2 eV, coarser grids, larger cores for a host's late metals, and plane waves that fade out around 390 eV. r²SCAN's energies are single points at those structures, on a 6×6×5 mesh (interpolated from a coarser one) with that cutoff at 510 eV and a search for lower electronic and magnetic states, and are extrapolated from a smearing of 0.1 eV to none. PBEsol, RPBE and optB86b-vdW gave single points on the coarse mesh, with spin only where r²SCAN has moments and with those structures stretched to each one's own lattice, and take r²SCAN's correction for the mesh. Tantalum has 13 valence electrons.", "definitions": "A solution energy is that of putting one guest atom in the crystal, and is positive where that costs energy. The guest comes from body-centred cubic Ta. A removed host atom joins its own pure element (hexagonal close-packed Ti; face-centred cubic Al; N₂ gas), so energies for different sites aren't for one equilibrium. A relaxation volume is by how much the defect would swell the crystal at a fixed shape (which the bulk modulus also assumes), from the cell's pressure. The strain energy is roughly what that swelling would take off the solution energy, and hasn't been taken off.", "known_errors": "These solution energies haven't been checked against measurements. In tests, a final mesh 1.6 times as dense moved 9 solution energies by 0.03 eV on average (0.9% of their size, and 0.06 eV at most). Cells of twice the size moved 15 solution energies by 0.05 eV on average (1.4% of their size, and 0.19 eV at most). VASP in our DFT code's place moved 9 solution energies by 0.01 eV on average (0.3% of their size, and 0.03 eV at most).", "host": {"name": "Ti₂AlN", "structure": "layered MAX phase", "space_group": "P6_3/mmc (194)", "r²SCAN lattice constants, Å": [2.977, 2.977, 13.621], "r²SCAN bulk modulus, GPa": 167, "supercell": "128 sites, at least 11.91 Å from their images", "formation energy, eV per atom": {"r²SCAN": -1.3, "PBEsol": -1.29, "RPBE": -1.07, "optB86b-vdW": -1.28}, "r²SCAN mean Bader charges, e": {"Ti": 1.36, "Al": -0.84, "N": -1.88}}, "sites": {"on the Ti site": {"solution energy, eV": {"against pure Ti": {"r²SCAN": 0.94, "PBEsol": 0.9, "RPBE": 0.86, "optB86b-vdW": 0.91}}, "agreement": "r²SCAN, PBEsol, RPBE and optB86b-vdW put it from 0.86 to 0.94 eV, a spread of 9% of r²SCAN's value.", "in r²SCAN": {"guest's nearest atoms' distances, Å": {"N": [2.13, 2.13, 2.14]}, "guest's Bader charge, e": 0.67, "guest's Bader volume, Å³": 16.9, "guest's moment, μB": 0.0, "relaxation volume, Å³": 1.3, "those distances in the perfect crystal, Å": {"N": [2.08, 2.08, 2.08]}, "guest's distance from the site, Å": 0.06, "largest move of a host atom, Å": 0.03, "strain energy of the fixed cell, eV": 0.0, "atoms around the guest (x y z from it, Å)": "N 0.00 1.73 1.25; N 1.50 -0.87 1.25; N -1.50 -0.87 1.25; Al 1.50 0.87 -2.19; Al -1.51 0.87 -2.19; Al 0.00 -1.74 -2.19; Ti 1.49 0.86 2.40; Ti -1.50 0.86 2.40; Ti -0.01 -1.73 2.40; Ti 1.49 2.58 0.05; Ti 2.98 0.00 0.05; Ti -1.49 2.58 0.05; Ti -2.98 0.00 0.05; Ti 1.49 -2.58 0.05; Ti -1.49 -2.58 0.05"}}, "on the Al site": {"solution energy, eV": {"against pure Al": {"r²SCAN": 1.2, "PBEsol": 1.36, "RPBE": 1.27, "optB86b-vdW": 1.34}}, "agreement": "r²SCAN, PBEsol, RPBE and optB86b-vdW put it from 1.20 to 1.36 eV, a spread of 13% of r²SCAN's value.", "in r²SCAN": {"guest's nearest atoms' distances, Å": {"Ti": [2.83, 2.83, 2.83, 2.83, 2.83, 2.83], "Al": [2.95, 2.96, 2.96, 2.96, 2.96, 2.96]}, "guest's Bader charge, e": -1.22, "guest's Bader volume, Å³": 25.6, "guest's moment, μB": 0.0, "relaxation volume, Å³": 2.4, "those distances in the perfect crystal, Å": {"Ti": [2.82, 2.82, 2.82, 2.82, 2.82, 2.82], "Al": [2.98, 2.98, 2.98, 2.98, 2.98, 2.98]}, "guest's distance from the site, Å": 0.01, "largest move of a host atom, Å": 0.04, "strain energy of the fixed cell, eV": 0.0, "atoms around the guest (x y z from it, Å)": "Ti 1.48 -0.86 2.25; Ti 1.48 -0.86 -2.25; Ti -0.01 1.71 2.25; Ti -0.01 1.71 -2.26; Ti -1.49 -0.86 2.25; Ti -1.49 -0.86 -2.25; Al 2.95 -0.03 0.00; Al 1.45 2.58 0.00; Al 1.50 -2.55 0.00; Al -1.46 2.57 0.00; Al -1.51 -2.55 0.00; Al -2.96 -0.03 0.00"}}}, "run_times": ["r²SCAN relaxation of the perfect supercell, in our DFT code (128 atoms): 70 s on 16 vCPUs (AMD EPYC).", "r²SCAN single points at the full cutoff, on the fine mesh with a search for lower electronic states, and on the coarse mesh, in our DFT code, 3 runs (128 atoms): 373 to 714 s each on 32 vCPUs (AMD EPYC, Intel Xeon).", "single points in PBEsol, RPBE, optB86b-vdW, in our DFT code, 3 runs (128 atoms): 147 to 372 s each on 8 vCPUs (AMD EPYC, Intel Xeon).", "relaxations of a reference crystal or molecule in each functional, in our DFT code, 10 runs (1 to 8 atoms): 5 to 39 s each on 8 vCPUs (AMD EPYC, Intel Xeon).", "a search for single sites' forms with the learned potential PET-OMat-S 1.0, which only proposes structures, 2 runs (128 atoms): 81 to 87 s each on 4 vCPUs (AMD EPYC).", "r²SCAN relaxations of one site, in our DFT code, 2 runs (128 atoms): 291 to 316 s each on 8 vCPUs (AMD EPYC).", "a search for forms and paths with the learned potential PET-OMat-S 1.0, which only proposes structures, 2 runs (129 atoms): 2,017 to 2,226 s each on 8 vCPUs (AMD EPYC).", "a stretch of the search for the lowest path, which is many r²SCAN relaxations and elastic bands, in our DFT code, 6 runs (129 atoms): 1,607 to 3,783 s each on 16 vCPUs (AMD EPYC, Intel Xeon)."]}